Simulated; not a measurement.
{"formula": "Ag2WS4", "space_group": "P-42m", "property": "Bader charges", "method": {"name": "r²SCAN+rVV10, with Bader's analysis of the density", "program": "our DFT code", "known_error": "In our tests on over 100 crystals, our DFT code's and VASP's mean charges of an element differed by 0.01 e in the median, and by about 0.3 e at most, in perchlorates, where our DFT code's match a calculation with all the electrons."}, "notes": ["A Bader charge is not an oxidation state: in a salt it's usually smaller, and in an alloy it also counts how the atoms share the space.", "Our own script averages the atoms' charges, and gives any maximum of the density on a bond between two like atoms of a non-metal or metalloid to those atoms.", "The values leave out spin–orbit coupling.", "The remaining notes are on the crystal's structure and ground state.", "r²SCAN+rVV10 puts Cu's and Ag's filled d levels too high, so such a compound's gap is typically 0.6 to 1.1 eV too narrow, and can close."], "values": {"mean_charges_e": {"Ag": 0.42, "W": 1.73, "S": -0.64}, "mean_basin_volumes_Å3": {"Ag": 22.2, "W": 14.3, "S": 29.9}}, "structure": {"cell": {"a": 5.859, "c": 5.283}, "sites": [["Ag", "2e", 0.5, 0, 0], ["W", "1a", 0, 0, 0], ["S", "4n", 0.2129, 0.2129, 0.2614]], "relaxed_in": "r²SCAN+rVV10", "starting_structure": "a guess, made by putting other elements into another crystal's structure, and relaxing or resizing it with learned potentials"}, "ground_state": {"method": "r²SCAN+rVV10", "program": "our DFT code", "energy_above_hull_meV_per_atom": 128, "magnetic_order": "none"}, "notes_on_the_results": {"notes": ["The remaining notes are on the crystal's structure and ground state.", "Another structure of this formula, one built by analogy with a form of Cu₂WS₄, in space group I-42m, lies 21 meV per atom below the crystal."]}, "run_times": {"this_property": ["Our DFT code, r²SCAN+rVV10 single point with Bader charges (7 atoms, 200 k-points): 13 s on 4 vCPUs (AMD EPYC)."]}}